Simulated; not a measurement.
{"film": "amorphous In–Ga–Zn oxide (In:Ga:Zn = 5:1:6)", "defect": "an oxygen vacancy", "series": "Oxygen vacancies in amorphous In–Ga–Zn oxide (In:Ga:Zn = 5:1:6), from site to site", "method": "Plane-wave PAW DFT in our DFT code, at the one k-point (¼, ¼, ¼) and at the film's own fixed lattice. r²SCAN found the structures, with the middle of a smooth cutoff at 330 eV in the searches and then at 540 eV. HSE06, DD-PBE0 and HISS are single points at those structures, at 510 eV. DD-PBE0 has 1/ε∞ = 0.256 of exact exchange, by the film's calculated ε∞, and HISS is a double range-separated hybrid. An even number of electrons was relaxed without spin, and then tested for a lower magnetic state in r²SCAN, but in the hybrids only at saddles with a narrow gap. \"HSE06, relaxed\" is no single point, but has each structure converged again in HSE06. At each charge DFT relaxed starting structures about the site, and for a full shell that stayed there a learned potential proposed more. The lowest form at the site was taken, which needn't be the lowest in the cell. Where hops were searched, it then settled, step by step, into any lower minimum that it reaches with its electrons kept, either over less than 0.2 eV or, if that minimum is no hop away, by a way no higher than its lowest hop. Values are for the settled form unless they say otherwise. A vacancy lies at that O site of the perfect film which is left over when all O are matched to those by the least movement, so it can move while trapped electrons stay on some of the same metals. An ionised one often settles at another site, and its main level then includes that move. Annealing, which wasn't done, would let an ionised one find lower sites and the glass close up further about it, and so raise its levels. A hop moves an O or H by over 1.5 Å to another site, or changes what an H is bonded to. It keeps any trapped electrons at every minimum and saddle on its way, and in r²SCAN has a barrier back of at least 0.15 eV. Its barrier is r²SCAN's highest saddle over the start, with no zero-point energy or correction for images. Where it has several, those within 0.1 eV of that one were tested too, and some lower ones, as where its prefactor is large. Its rate adds the waiting time over any of them that lengthens the wait by a quarter or more in some method. An untested one may still be the slowest. A rate is along that one way, and counts no time in any minimum but the start. A hop's end may fall further. A single hop may be undone, so these aren't the activation energies of diffusion. Climbing-image nudged elastic bands (NEBs) ran towards the likeliest neighbouring minima. A saddle was sought at each hump, and any that converged was relaxed down both sides, until saddles, or NEBs with no hump, joined the two ends, or a few rounds had run. The lowest hops found are given, with each sort of end in turn. Rates are from harmonic transition-state theory with quantum modes and no thermal expansion, times Skodje and Truhlar's tunnelling factor for a parabolic barrier. A prefactor is one saddle's rate divided by exp(−barrier/kT), so it includes the zero-point energy, which the barrier leaves out. Every method's rate has r²SCAN's prefactor, in which any other mode within 15 cm⁻¹ of zero counts as 15. The modes are the whole cell's, at the lower cutoff. Structures and charges are r²SCAN's. In, Ga and Zn count as bonded to O within 2.65, 2.35 and 2.5 Å, and to H within 2.45, 2.2 and 2.25. A bond to O is broken or made if it passes that by 0.15 Å on both sides. Coordinates are in Å from the O, the vacant site, the H or the middle of two H.", "film's_making": "The film is modelled by 7 cubic, periodic and stoichiometric cells of 162 atoms, with no surface and no hydrogen of their own. A learned potential cooled each from a melt, at 10 K/ps from 1,900 to 700 K, at no pressure. 1 more of this film's cells was dropped for beginning to crystallise. r²SCAN relaxed the cells to zero pressure, though a cube keeps a shear stress of about 1 GPa, and aged them: it put a vacancy (neutral, and +2) or a proton at each O, or a hydride beside each metal atom, relaxed, undid that and relaxed again, and kept any form that was over 0.04 eV lower with no O–O or metal–metal bond. A wider search can still find lower ones. A sputtered or ALD film isn't made so, and its structure may differ.", "known_errors": "At 34 sites r²SCAN's search was repeated with twice the effort and another seed. Of their 50 lowest barriers, 37 stayed within 0.05 eV. The rest moved by a median of 24%, and three several-fold, mostly as the defect began in another form. At the full cutoff and with opposite finite differences, 12 hops' r²SCAN prefactors moved by 0.08 of a decade (root mean square; 20%), but the harmonic approximation itself wasn't tested. Converged again in cells eight times as large, in r²SCAN at the lower cutoff, 61 barriers moved by 0.10 eV (root mean square; 12% of their mean), and most where the defect rearranges the film widely. Nine more had saddles whose filled level lay over r²SCAN's conduction edge or within 0.3 eV of it, and at least four of those ionised. Even with their electrons kept at the defect, the nine fell by 25% on average (17% in HSE06 at those structures), and two by over 75%. At the same structures, 31 r²SCAN barriers differed in VASP by 0.05 eV (root mean square; 6%). Against the RPA at the same structures, 36 barriers of defects with H were on average 12% lower in r²SCAN, and 7 to 8% in HSE06 and DD-PBE0, while HISS's scattered by 12%. For 24 of bare vacancies, the root mean square difference was 5% in HSE06 and DD-PBE0, 10% in r²SCAN and 14% in HISS. ", "lab_check": "We found no measured barrier or rate that is known to be this defect's, so these values are unchecked. Models of films' anneals and transistors' drift that were built on like calculations have missed their tests against measurements.", "cell": {"atoms": "In30 Ga6 Zn36 O90", "side_Å": 12.75, "film's_density_g/cm³": 6.14}, "site": "cell 6, site 133 (In3), an O that was chosen at random, apart from its cell's others", "charges": [{"charge": "+2", "start": {"vacant_O_site_in_the_perfect_film,_which_isn't_the_chosen_one": {"its_metals_(and_how_many_O_each_has)": "Zn at 1.99 Å (5 O), In at 2.17 Å (6 O), In at 2.20 Å (6 O), In at 2.20 Å (5 O)", "Bader_charge_e": -1.3, "electron's_potential_energy_over_the_mean_at_O_eV": 0.27}}, "search": "25 relaxations at neighbouring places, 43 NEBs and 57 saddles, after pooling with another search in this cell", "hops": [{"hop": "the vacancy moves", "saddles_on_the_way": 4, "at_the_highest": "a rearrangement on the way", "film's_change": {"furthest_move": "O by 2.61 Å", "move_over_0.5_Å": "8 O, 2 Zn and 3 In", "bonds_broken": "8 In–O and 2 Zn–O", "bonds_made": "6 In–O and 5 Zn–O"}, "saddle": {"its_unstable_mode_moves_most": "Zn", "moving_O's_metals": "In at 2.15 Å (5 O), In at 2.17 Å (6 O), In at 2.33 Å (6 O)", "atoms_within_3.5_Å_of_the_moving_O_xyz": "O 0.00 0.00 0.00; In -0.46 -1.69 1.25; In -1.55 -0.43 -1.46; In 0.83 1.93 1.02; Zn 0.89 1.29 -2.02; O -2.37 -1.35 0.46; O 0.09 2.67 -0.89; O 2.56 0.76 1.08; O -2.91 1.13 -0.79; O -0.43 0.58 -3.14; O -1.05 2.70 1.75; O 1.16 -1.84 2.62; O -0.37 -2.19 -2.61; O 2.70 0.92 -1.90", "imaginary_wavenumber_cm⁻¹": 39}, "end": {"metals_about_the_emptied_site": "In3Zn"}, "end_over_the_start_eV": {"r²SCAN": 0.17, "HSE06": 0.14, "DD-PBE0": 0.14, "HISS": 0.23, "HSE06, relaxed": 0.15}, "barrier_eV": {"r²SCAN": 0.44, "HSE06": 0.43, "DD-PBE0": 0.44, "HISS": 0.54, "HSE06, relaxed": 0.46}, "barrier's_range_across_methods": {"eV": 0.11, "percent_of_their_mean": 24}, "repeats": [{"method": "Exact exchange with RPA correlation in our DFT code, on r²SCAN's orbitals, with a screening cutoff of 200 eV and at the same k-point and structures. The program warns of so coarse a mesh, but in one InGaZnO₄ cell a 2×2×2 one moved a level and two barriers by under 0.01 eV (about 1% of a barrier).", "barrier_eV": 0.36}], "zero-point_change_eV": -0.02, "other_saddles_that_slow_it": [{"over_r²SCAN's_highest_eV": {"r²SCAN": -0.11, "HSE06": -0.03, "DD-PBE0": -0.03, "HISS": 0.08}, "imaginary_wavenumber_cm⁻¹": 42, "zero-point_change_eV": -0.09, "prefactor_THz": {"100 °C": 11.0, "250 °C": 7.3, "400 °C": 6.1}}], "rates": {"100 °C": {"prefactor_THz": 0.33, "log10_of_the_rate_per_second": {"r²SCAN": 5.6, "HSE06": 5.7, "DD-PBE0": 5.6, "HISS": 4.1, "HSE06, relaxed": 5.3}, "range_in_decades": 1.6}, "250 °C": {"prefactor_THz": 0.29, "log10_of_the_rate_per_second": {"r²SCAN": 7.2, "HSE06": 7.3, "DD-PBE0": 7.2, "HISS": 6.1, "HSE06, relaxed": 7.0}, "range_in_decades": 1.2}, "400 °C": {"prefactor_THz": 0.27, "log10_of_the_rate_per_second": {"r²SCAN": 8.1, "HSE06": 8.2, "DD-PBE0": 8.1, "HISS": 7.3, "HSE06, relaxed": 8.0}, "range_in_decades": 0.9}}, "notes": ["Its rates count the other saddle given too, while the barrier and the prefactor beside them are those of r²SCAN's highest alone. A height over it is from single points at both saddles, as the search left them, with spin tested only at a narrow gap. Relaxed HSE06 takes HSE06's."]}, {"hop": "the vacancy moves", "saddles_on_the_way": 3, "film's_change": {"furthest_move": "O by 1.87 Å", "move_over_0.5_Å": "8 O, 2 Zn and 3 In", "bonds_broken": "8 In–O and 3 Zn–O", "bonds_made": "5 In–O and 4 Zn–O"}, "saddle": {"its_unstable_mode_moves_most": "O", "moving_O's_metals": "In at 2.03 Å (5 O), In at 2.05 Å (5 O), In at 2.06 Å (5 O)", "atoms_within_3.5_Å_of_the_moving_O_xyz": "O 0.00 0.00 0.00; In -0.77 0.93 -1.63; In 2.01 0.34 -0.18; In -0.24 -0.97 1.80; O 1.30 0.74 -2.25; O 1.94 -0.40 1.88; O -2.29 -0.95 1.45; O -0.52 0.86 2.82; O -1.91 -0.75 -2.32; In -0.52 2.91 1.20; O -0.74 3.00 -0.88; In -2.89 -1.58 -0.49; O -1.27 -3.02 -0.89", "imaginary_wavenumber_cm⁻¹": 106}, "end": {"metals_about_the_emptied_site": "In4"}, "end_over_the_start_eV": {"r²SCAN": 0.28, "HSE06": 0.09, "DD-PBE0": 0.09, "HISS": 0.1, "HSE06, relaxed": 0.1}, "barrier_eV": {"r²SCAN": 0.49, "HSE06": 0.31, "DD-PBE0": 0.32, "HISS": 0.31, "HSE06, relaxed": 0.32}, "barrier's_range_across_methods": {"eV": 0.18, "percent_of_their_mean": 50}, "zero-point_change_eV": 0.03, "rates": {"100 °C": {"prefactor_THz": 0.23, "log10_of_the_rate_per_second": {"r²SCAN": 4.8, "HSE06": 7.2, "DD-PBE0": 7.1, "HISS": 7.1, "HSE06, relaxed": 7.1}, "range_in_decades": 2.4}, "250 °C": {"prefactor_THz": 0.25, "log10_of_the_rate_per_second": {"r²SCAN": 6.7, "HSE06": 8.4, "DD-PBE0": 8.3, "HISS": 8.4, "HSE06, relaxed": 8.3}, "range_in_decades": 1.7}, "400 °C": {"prefactor_THz": 0.26, "log10_of_the_rate_per_second": {"r²SCAN": 7.8, "HSE06": 9.1, "DD-PBE0": 9.0, "HISS": 9.1, "HSE06, relaxed": 9.0}, "range_in_decades": 1.3}}}, {"hop": "the vacancy moves", "saddles_on_the_way": 2, "film's_change": {"furthest_move": "O by 2.06 Å", "move_over_0.5_Å": "5 O and 1 Zn", "bonds_broken": "3 In–O and 1 Zn–O", "bonds_made": "4 In–O"}, "saddle": {"its_unstable_mode_moves_most": "O", "moving_O's_metals": "Zn at 1.85 Å (4 O), In at 2.08 Å (5 O)", "atoms_within_3.5_Å_of_the_moving_O_xyz": "O 0.00 0.00 0.00; Zn -1.40 -1.04 -0.62; In 1.70 0.42 -1.11; In 0.71 2.43 1.24; O 1.23 2.44 -0.79; O -2.86 0.28 0.07; In -1.96 1.99 -0.94; O 1.38 0.91 2.58; Zn 2.38 -0.60 1.86; O -1.41 -0.61 2.74; O -1.32 2.79 0.89; O 2.26 -1.60 -1.64; In -0.72 -2.60 1.85; O 3.31 0.11 0.38; Ga -2.90 0.11 1.88; O -2.37 -2.48 0.57", "imaginary_wavenumber_cm⁻¹": 111}, "end": {"metals_about_the_emptied_site": "In2Zn2"}, "end_over_the_start_eV": {"r²SCAN": 0.32, "HSE06": 0.36, "DD-PBE0": 0.35, "HISS": 0.35, "HSE06, relaxed": 0.34}, "barrier_eV": {"r²SCAN": 0.56, "HSE06": 0.59, "DD-PBE0": 0.58, "HISS": 0.57, "HSE06, relaxed": 0.57}, "barrier's_range_across_methods": {"eV": 0.02, "percent_of_their_mean": 4}, "zero-point_change_eV": 0.0, "rates": {"100 °C": {"prefactor_THz": 10.0, "log10_of_the_rate_per_second": {"r²SCAN": 5.4, "HSE06": 5.1, "DD-PBE0": 5.1, "HISS": 5.3, "HSE06, relaxed": 5.3}, "range_in_decades": 0.3}, "250 °C": {"prefactor_THz": 11.0, "log10_of_the_rate_per_second": {"r²SCAN": 7.6, "HSE06": 7.4, "DD-PBE0": 7.4, "HISS": 7.5, "HSE06, relaxed": 7.6}, "range_in_decades": 0.2}, "400 °C": {"prefactor_THz": 11.0, "log10_of_the_rate_per_second": {"r²SCAN": 8.8, "HSE06": 8.6, "DD-PBE0": 8.7, "HISS": 8.8, "HSE06, relaxed": 8.8}, "range_in_decades": 0.2}}}]}, {"charge": "0", "start": {"vacant_O_site_in_the_perfect_film": {"its_metals_(and_how_many_O_each_has)": "In at 2.09 Å (6 O), In at 2.10 Å (6 O), In at 2.23 Å (6 O)", "Bader_charge_e": -1.29, "electron's_potential_energy_over_the_mean_at_O_eV": 0.65}, "trapped_electrons": {"of_the_highest_filled_level": "In with 3 O has 22% (and gains 0.69 e), In with 5 O has 14% (and gains 0.44 e)", "closest_of_those_metals": "In–In at 2.96 Å, against 3.57 in the perfect film"}}, "search": "15 relaxations at neighbouring places, 16 NEBs and 14 saddles", "ionising": "It can give electrons to the conduction band. In r²SCAN the lowest such way found has its top 0.13 eV over the start. That is only an upper bound, and has no rate, since the band lies well over its true edge at this k-point.", "hops": "None with a converged saddle and its electrons trapped all the way was found within about 3.5 eV, which doesn't show that there is none."}], "note_on_the_runs": "A run of rough relaxations has up to four, with the time of all and the steps of the longest.", "run_times": ["rough r²SCAN relaxations of a search, in our DFT code, 11 runs (161 atoms): 185 to 431 s each on 8 vCPUs (AMD EPYC, Intel Xeon).", "rough r²SCAN bands, with their saddles and descents, in our DFT code, 59 runs (161 atoms): 126 to 1,726 s each on 8 vCPUs (AMD EPYC, AMD EPYC 9755, Intel Xeon).", "a rough r²SCAN saddle and its descents, in our DFT code, 3 runs (161 atoms): 306 to 410 s each on 4 vCPUs (AMD EPYC 9755).", "rough r²SCAN relaxations of a search, in our DFT code, 3 runs (161 atoms): 241 to 945 s each on 4 vCPUs (AMD EPYC 9755, Intel Xeon).", "r²SCAN saddle search and single point, in our DFT code, 4 runs (161 atoms): 183 to 348 s each on 8 vCPUs (AMD EPYC).", "single points in HSE06, DD-PBE0, HISS, with the search for lower states, in our DFT code, 4 runs (161 atoms): 35 to 46 s each on one H200.", "HSE06 saddle search and single point, in our DFT code, 2 runs (161 atoms): 27 s each on one H200.", "r²SCAN relaxation and single point, in our DFT code, 3 runs (161 atoms): 154 to 268 s each on 8 vCPUs (AMD EPYC).", "HSE06 relaxation and single point, in our DFT code, 2 runs (161 atoms): 23 to 28 s each on one H200.", "the whole cell's rough r²SCAN force constants, by finite differences, in our DFT code, 5 runs (161 atoms): 162 to 227 s each on one H100.", "the whole cell's rough r²SCAN force constants, by finite differences, in our DFT code, 2 runs (161 atoms): 145 to 179 s each on one H200.", "single points in HSE06, DD-PBE0, HISS, with the search for lower states, in our DFT code, 2 runs (161 atoms): 37 to 58 s each on one H100.", "HSE06 saddle search and single point, in our DFT code (161 atoms): 40 s on one H100.", "HSE06 relaxation and single point, in our DFT code (161 atoms): 22 s on one H100.", "single point with r²SCAN, then the RPA, in our DFT code (161 atoms): 90 s on one H100.", "single point with r²SCAN, then the RPA, in our DFT code (161 atoms): 79 s on one H200.", "single points in r²SCAN, HSE06, DD-PBE0, HISS, with the search for lower states, in our DFT code, 5 runs (161 atoms): 39 to 65 s each on one H100."]}